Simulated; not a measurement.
{"material": "amorphous Si₅₀Al₂₄Sc₁₇Y₉ oxynitride with 29% N", "family": "silicate, aluminate and oxynitride glasses", "design": {"Al": 24, "Mg": 0, "Sr": 0, "La": 0, "Y": 9, "Sc": 17, "Ta": 0, "Ti": 0, "nitrogen": 29}, "nominal_atomic_percent": {"Si": 19.77, "Al": 9.49, "Sc": 6.72, "Y": 3.56, "O": 42.92, "N": 17.53}, "method": "One small cell of this glass, which a learned potential quenched from the melt. r²SCAN in the DFT code relaxed the atoms without spin, in a cell whose volume the potential had set, and HSE06 was run on the result. A gap lies between a cell's highest filled and lowest empty levels at Γ, so tail and defect states count. The formation energy is from the elements' crystals and O₂ and N₂ molecules, with no correction. The quench is many orders of magnitude faster than any real melt's, and the glass has no hydrogen or pores, so a deposited film may be denser or lighter. This composition may crystallise, unmix or lose nitrogen when it is really melted.", "check_against_measurements": "None of these values has been checked against measurements.", "atoms_in_the_cell": {"Al": 8, "N": 15, "O": 35, "Sc": 6, "Si": 16, "Y": 3}, "shows_crystalline_order": false, "formation_energy_ev_per_atom": -2.569, "r2scan_gap_ev": 3.475, "hse06_gap_ev": 4.6, "relaxation": {"converged": true, "steps": 10, "energy_change_ev": -0.16, "largest_force_left_ev_per_angstrom": 0.056}, "structure_from_the_learned_potential": {"cubic_cell_side_angstrom": 10.078, "positions_angstrom": {"Al": [[1.211, 8.658, 9.415], [1.977, 7.703, 6.622], [8.859, 6.503, 1.061], [4.946, 0.59, 6.92], [5.813, 6.169, 6.327], [7.596, 1.055, 6.037], [7.73, 6.173, 8.56], [9.145, 6.935, 3.662]], "N": [[1.739, 9.667, 3.217], [9.254, 3.361, 5.49], [7.69, 1.2, 4.102], [3.623, 2.86, 1.937], [2.07, 4.951, 0.515], [9.162, 8.765, 4.018], [2.697, 2.127, 9.845], [8.99, 4.973, 7.776], [6.951, 4.726, 5.749], [0.263, 1.278, 4.832], [9.02, 1.332, 7.369], [1.273, 3.007, 7.259], [2.538, 8.253, 8.268], [6.13, 2.08, 6.568], [4.36, 8.688, 3.01]], "O": [[4.637, 6.739, 7.638], [5.301, 2.95, 9.751], [5.235, 3.054, 4.088], [4.961, 5.217, 2.391], [2.317, 9.213, 0.81], [0.822, 8.795, 5.837], [9.127, 6.22, 5.246], [0.558, 7.146, 0.186], [4.801, 7.618, 10.024], [2.889, 4.373, 4.038], [8.898, 3.349, 2.863], [8.369, 2.48, 0.327], [7.211, 7.014, 7.126], [5.035, 0.667, 0.99], [9.283, 4.847, 0.597], [6.525, 5.012, 9.017], [5.079, 9.452, 8.252], [0.762, 2.79, 1.422], [7.269, 9.492, 6.298], [0.175, 6.29, 2.445], [4.616, 4.6, 6.087], [9.302, 0.517, 2.096], [9.587, 8.647, 8.106], [7.66, 0.156, 9.279], [3.525, 1.517, 7.296], [3.164, 4.168, 8.178], [2.576, 7.051, 2.133], [7.801, 6.637, 2.543], [5.601, 7.224, 4.806], [3.131, 7.604, 5.335], [7.798, 7.265, 9.978], [0.335, 0.188, 9.618], [1.483, 6.002, 6.856], [6.927, 9.336, 2.322], [4.696, 9.858, 5.324]], "Sc": [[8.66, 8.18, 6.316], [0.834, 4.955, 8.461], [5.817, 7.009, 2.714], [1.026, 0.658, 1.421], [6.337, 9.164, 0.124], [2.617, 4.566, 6.013]], "Si": [[0.598, 9.666, 4.456], [0.084, 2.169, 6.38], [4.195, 8.079, 8.514], [8.6, 4.851, 6.086], [9.042, 2.325, 4.125], [1.418, 6.276, 1.349], [9.111, 0.091, 8.582], [2.684, 2.565, 8.147], [9.246, 3.375, 1.282], [4.31, 2.025, 0.509], [4.374, 8.36, 4.703], [2.774, 8.668, 2.33], [5.798, 3.517, 5.651], [4.169, 3.99, 3.141], [2.244, 3.34, 0.957], [8.261, 9.919, 3.103]], "Y": [[4.527, 5.278, 9.578], [5.401, 0.753, 3.246], [7.292, 2.991, 8.663]]}}, "structure_relaxed_by_dft": {"cubic_cell_side_angstrom": 10.078, "positions_angstrom": {"Al": [[1.31, 8.68, 9.469], [1.947, 7.737, 6.648], [8.83, 6.481, 1.099], [5.014, 0.593, 6.917], [5.819, 6.152, 6.335], [7.618, 1.066, 6.043], [7.755, 6.182, 8.551], [9.157, 6.931, 3.682]], "N": [[1.68, 9.599, 3.206], [9.212, 3.327, 5.491], [7.673, 1.18, 4.096], [3.624, 2.896, 1.925], [2.049, 4.946, 0.486], [9.13, 8.762, 4.052], [2.721, 2.165, 9.826], [8.975, 4.943, 7.759], [6.952, 4.746, 5.69], [0.238, 1.265, 4.814], [9.037, 1.316, 7.365], [1.303, 3.007, 7.222], [2.575, 8.292, 8.262], [6.164, 2.099, 6.561], [4.334, 8.677, 3.035]], "O": [[4.645, 6.74, 7.633], [5.323, 2.979, 9.752], [5.203, 3.036, 4.096], [4.954, 5.236, 2.459], [2.367, 9.253, 0.828], [0.806, 8.83, 5.865], [9.156, 6.201, 5.25], [0.59, 7.164, 0.165], [4.833, 7.623, 10.013], [2.858, 4.375, 4.051], [8.865, 3.316, 2.841], [8.465, 2.457, 0.264], [7.213, 7.003, 7.119], [5.055, 0.706, 1.005], [9.243, 4.841, 0.609], [6.523, 5.018, 8.928], [5.13, 9.445, 8.264], [0.772, 2.783, 1.451], [7.196, 9.524, 6.308], [0.171, 6.328, 2.422], [4.625, 4.602, 6.088], [9.268, 0.471, 2.081], [9.51, 8.634, 8.067], [7.679, 0.136, 9.298], [3.582, 1.514, 7.32], [3.175, 4.175, 8.154], [2.593, 7.041, 2.089], [7.792, 6.634, 2.58], [5.587, 7.26, 4.833], [3.111, 7.597, 5.365], [7.8, 7.246, 9.993], [0.363, 0.15, 9.617], [1.484, 6.025, 6.884], [6.896, 9.298, 2.348], [4.658, 9.871, 5.328]], "Sc": [[8.593, 8.208, 6.302], [0.819, 4.936, 8.427], [5.813, 7.002, 2.795], [0.996, 0.64, 1.465], [6.332, 9.185, 0.096], [2.632, 4.61, 6.024]], "Si": [[0.573, 9.647, 4.471], [0.087, 2.166, 6.37], [4.222, 8.079, 8.515], [8.595, 4.84, 6.059], [9.032, 2.307, 4.111], [1.417, 6.278, 1.323], [9.134, 0.071, 8.579], [2.715, 2.574, 8.12], [9.257, 3.361, 1.271], [4.317, 2.061, 0.507], [4.333, 8.374, 4.728], [2.764, 8.652, 2.331], [5.802, 3.52, 5.642], [4.145, 3.998, 3.167], [2.238, 3.347, 0.946], [8.232, 9.892, 3.117]], "Y": [[4.546, 5.254, 9.545], [5.384, 0.751, 3.257], [7.325, 3.001, 8.641]]}}, "run_times": ["a learned potential's quench at 7 K/ps in LAMMPS, 4 melts to a run, 4 runs (402 atoms): 4,419 to 4,639 s each on 4 vCPUs (AMD EPYC).", "a learned potential's quench of 6 small cells in LAMMPS (81 atoms): 243 s on 4 vCPUs (AMD EPYC).", "r²SCAN relaxation, 6 runs (81 to 83 atoms): 30 to 93 s each on 16 vCPUs (Intel Xeon).", "r²SCAN single point, 6 runs (81 to 83 atoms): 9 to 15 s each on 16 vCPUs (Intel Xeon).", "HSE06 single point, 6 runs (81 to 83 atoms): 21 to 41 s each on 16 vCPUs (Intel Xeon)."]}